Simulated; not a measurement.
{"formula": "Cu11Zn", "space_group": "P2/m", "property": "Bader charges", "method": {"name": "r²SCAN, with Bader's analysis of the density", "program": "our DFT code", "known_error": "In our tests on over 100 crystals, our DFT code's and VASP's mean charges of an element differed by 0.01 e in the median, and by about 0.3 e at most, in perchlorates, where our DFT code's match a calculation with all the electrons."}, "notes": ["A Bader charge is not an oxidation state: in a salt it's usually smaller, and in an alloy it also counts how the atoms share the space.", "Our own script averages the atoms' charges, and gives any maximum of the density on a bond between two like atoms of a non-metal or metalloid to those atoms.", "Electrons between the atoms, as in an electride, count as an atom's unless the density has a maximum there."], "values": {"mean_charges_e": {"Cu": -0.02, "Zn": 0.24}, "mean_basin_volumes_Å3": {"Cu": 11.6, "Zn": 11.5}}, "structure": {"cell": {"a": 4.409, "b": 5.066, "c": 6.229, "beta": 89.56}, "sites": [["Cu", "1a", 0, 0, 0], ["Cu", "2j", 0.5, 0.2483, 0], ["Cu", "2m", 0.3337, 0, 0.6671], ["Cu", "2n", 0.3343, 0.5, 0.6651], ["Cu", "4o", 0.1674, 0.2489, 0.335], ["Zn", "1b", 0, 0.5, 0]], "relaxed_in": "r²SCAN", "starting_structure": "a guess, made by putting other elements into another crystal's structure, and relaxing or resizing it with learned potentials"}, "ground_state": {"method": "r²SCAN", "program": "our DFT code", "energy_above_hull_meV_per_atom": 2, "magnetic_order": "none"}, "run_times": {"this_property": ["Our DFT code, r²SCAN single point with Bader charges (12 atoms, 600 k-points): 36 s on 16 vCPUs (AMD EPYC)."]}}